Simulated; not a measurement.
{"formula": "CsRuTeO6", "space_group": "Imma", "property": "effective masses", "method": {"name": "r²SCAN without spin–orbit coupling or phonons, as the bare bands' conductivity masses, averaged over each edge's carriers at 300 K", "program": "The DFT code and BoltzTraP2 26.3.1", "known_error": "We have no test on magnets or on bands as narrow as its holes', whose masses depend strongly on the functional, and whose real carriers often hop as small polarons."}, "notes": ["A carrier's mass is the harmonic mean over directions.", "The distance to the next band is the least at one k-point, among the states within 0.1 eV of the edge.", "Spin–orbit coupling on its heavy atoms can change the masses markedly.", "The moments are held in their order, which a real crystal may have lost at 300 K. Another order, even of nearly the same energy, can halve or double a heavy mass.", "The remaining notes are on the crystal's structure and ground state.", "The magnetic orders were compared without spin–orbit coupling, which is strong on Ru, and can change which is lowest.", "r²SCAN can choose the wrong magnetic order, or give one to a crystal that really has none."], "caution": "Some of these results are doubtful; see the notes after them.", "values": {"electron_mass_mₑ": 2.6, "electron_masses_by_direction_mₑ": {"along c": 2.0, "along a": 2.9, "along b": 3.4}, "electron_density_of_states_mass_mₑ": 2.7, "effective_density_of_conduction_states_at_300_K_per_cm3": 1.1e+20, "distance_to_the_next_conduction_band_of_its_spin_eV": 0.0, "hole_mass_mₑ": 4.2, "hole_masses_by_direction_mₑ": {"along c": 3.4, "along a": 3.4, "along b": 8.5}, "hole_density_of_states_mass_mₑ": 4.8, "effective_density_of_valence_states_at_300_K_per_cm3": 2.6e+20, "distance_to_the_next_valence_band_of_its_spin_eV": 0.0}, "structure": {"cell": {"a": 7.169, "b": 7.221, "c": 10.174}, "sites": [["Cs", "4e", 0, 0.25, 0.6182], ["Ru", "4c", 0.25, 0.25, 0.25], ["Te", "4a", 0, 0, 0], ["O", "4e", 0, 0.25, 0.3056], ["O", "4e", 0, 0.25, 0.9272], ["O", "16j", 0.1962, 0.0555, 0.1214]], "relaxed_in": "r²SCAN", "starting_structure": "a guess, made by putting other elements into another crystal's structure, and relaxing or resizing it with learned potentials"}, "ground_state": {"method": "r²SCAN", "program": "dft", "energy_above_hull_meV_per_atom": 0, "magnetic_order": "antiferromagnetic"}, "notes_on_the_results": {"notes": ["The gap of these bands, 0.93 eV, is well under HSE06's, 2.09, so their edges may be other states than the real ones, or have other shapes.", "The magnetic cell is twice as large as the crystal's primitive cell. That folds the bands, so the next band can be the same one, brought from another wavevector.", "The remaining notes are on the crystal's structure and ground state.", "Without a U, the gap in r²SCAN of a compound with moments on an open d shell can be several times too narrow."]}, "run_times": {"this_property": ["r²SCAN single point with band energies, 7 runs (36 atoms, 72 k-points, spin-polarised): from 20 s (bands at 1 k-point) to 2.4 min (bands at 320 k-points) on 16 vCPUs (AMD EPYC), summing to 9.0 min.", "BoltzTraP2, band interpolation and Boltzmann transport (36 atoms, 18 bands, 432 irreducible k-points): 14 s on 4 vCPUs (AMD EPYC).", "Together these used 2.4 vCPU-hours."]}}